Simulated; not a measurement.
{"series": "Pairs of Be on a site of Ga with a defect on a site of Ga in wurtzite GaN, at the charge -1", "what_changes": "the partner", "about": "These values are gathered from the members' own records, and the series may have further members that aren't given here. A pair of members is compared in the methods that have both. The methods disagree on it if two put it in opposite orders, each by more than any stated margin, and it's otherwise too close to tell if one is within that margin. Signs are counted likewise. A percentage is null where the mean size is within the margin. Agreement between methods doesn't show that they're right.", "quantities": [{"quantity": "the relaxation volume with the Fermi level tied to the valence band's edge, in Å³", "methods_and_checks": ["Plane-wave PAW DFT, from supercells' stresses, with each method on its own lattice. Against measurements, and as a share of their mean size, HSE06 missed the volumes of 12 dopants in Si, Ge, GaAs and diamond by 20% on average, the pressure shifts of 16 levels in Si, Ge, GaAs and InP by 19%, and the traceless dipoles of 6 defects in Si and diamond by 26%, with every clear sign right. Most of those levels' shifts are largely the band's own. No other host was checked, and so no oxide or nitride."], "members": [{"member": "B on a site of Ga", "note": "In the search this pair lay above its separated parts at every Fermi level, so it isn't bound, and would last only while they can't move.", "HSE06": -20.0, "DD-r²SCAN": -19.2, "r²SCAN": -19.8}, {"member": "Be on a site of Ga", "HSE06": -10.3, "DD-r²SCAN": -9.9, "r²SCAN": -10.6}, {"member": "Ca on a site of Ga", "HSE06": 3.6, "DD-r²SCAN": 3.8, "r²SCAN": 3.3}, {"member": "Cd on a site of Ga", "HSE06": 1.5, "DD-r²SCAN": 1.8, "r²SCAN": 1.1}, {"member": "Fe on a site of Ga", "HSE06": -6.0, "DD-r²SCAN": -5.5, "r²SCAN": -6.2}, {"member": "Mn on a site of Ga", "HSE06": -5.5, "DD-r²SCAN": -5.0, "r²SCAN": -5.8}, {"member": "Zn on a site of Ga", "HSE06": -4.2, "DD-r²SCAN": -4.0, "r²SCAN": -5.6}, {"member": "a vacancy of Ga", "HSE06": -3.3, "DD-r²SCAN": -3.2, "r²SCAN": -4.4}], "agreement": {"margin": 0.7, "all methods": {"on_each_member's_sign": {"agree": 8, "disagree": 0}, "on_each_pair's_order": {"agree": 25, "disagree": 0, "too_close_to_tell": 3}}, "DD-r²SCAN against HSE06": {"on_each_member's_sign": {"agree": 8, "disagree": 0}, "on_each_pair's_order": {"agree": 27, "disagree": 0, "too_close_to_tell": 1}, "mean_difference": 0.375, "mean_absolute_difference_as_percent_of_the_mean_size": 5.5, "mean_absolute_difference_in_changes_between_members_as_percent_of_their_mean_size": 3.2}, "r²SCAN against HSE06": {"on_each_member's_sign": {"agree": 8, "disagree": 0}, "on_each_pair's_order": {"agree": 25, "disagree": 0, "too_close_to_tell": 3}, "mean_difference": -0.475, "mean_absolute_difference_as_percent_of_the_mean_size": 7.7, "mean_absolute_difference_in_changes_between_members_as_percent_of_their_mean_size": 6.8}}}]}